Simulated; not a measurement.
{"formula": "Ca2GdTaO6", "space_group": "Pc", "property": "effective masses", "method": {"name": "r²SCAN without spin–orbit coupling or phonons, as the bare bands' conductivity masses, averaged over each edge's carriers at 300 K", "program": "The DFT code and BoltzTraP2 26.3.1"}, "notes": ["A carrier's mass is the harmonic mean over directions.", "The distance to the next band is the least at one k-point, among the states within 0.1 eV of the edge.", "A density-of-states mass is that of one band with both spins which would hold as many carriers.", "Spin–orbit coupling on its heavy atoms can change the masses markedly.", "The moments are held in their order, which a real crystal may have lost at 300 K. Another order, even of nearly the same energy, can halve or double a heavy mass.", "Coordinates of k are in the reciprocal axes of the conventional cell.", "The remaining notes are on the crystal's structure and ground state.", "In a wide-gap oxide of Ti, V, Nb, Ta, Mo or W, the gap in r²SCAN is typically 0 to 15% below the measured edge of absorption, by our tests.", "r²SCAN can choose the wrong magnetic order, or give one to a crystal that really has none."], "caution": "Some of these results are doubtful; see the notes after them.", "structure": {"cell": {"a": 5.559, "b": 5.859, "c": 9.767, "beta": 124.21}, "sites": [["Ca", "2a", 0, 0.1966, 0], ["Ca", "2a", 0.2297, 0.245, 0.7458], ["Gd", "2a", 0.454, 0.3129, 0.4878], ["Ta", "2a", 0.7305, 0.246, 0.2459], ["O", "2a", 0.0863, 0.0756, 0.3067], ["O", "2a", 0.3915, 0.4276, 0.1957], ["O", "2a", 0.4989, 0.0436, 0.6716], ["O", "2a", 0.6214, 0.3119, 0.0183], ["O", "2a", 0.8259, 0.188, 0.4751], ["O", "2a", 0.9886, 0.477, 0.8251]], "relaxed_in": "r²SCAN", "starting_structure": "a guess, made by putting other elements into another crystal's structure, and relaxing or resizing it with learned potentials"}, "values": {"electron_mass_mₑ": 5.6, "electron_masses_by_direction_mₑ": {"along b": 4.4, "at 19° from the normal to the bc plane": 4.6, "at 19° from c": 11}, "electron_density_of_states_mass_mₑ": 2.8, "effective_density_of_conduction_states_at_300_K_per_cm3": 1.2e+20, "conduction_bottom_at": "Γ", "distance_to_the_next_conduction_band_of_its_spin_eV": 0.03, "distance_to_the_conduction_bottom_of_the_other_spin_eV": 0.27, "hole_mass_mₑ": 7.1, "hole_masses_by_direction_mₑ": {"at 9° from the normal to the ab plane": 4.9, "along b": 8.0, "at 9° from a": 11}, "hole_density_of_states_mass_mₑ": 8.5, "effective_density_of_valence_states_at_300_K_per_cm3": 6.2e+20, "valence_top_at": "zone-boundary point k = (0.5, 0, 0)", "distance_to_the_next_valence_band_of_its_spin_eV": 0.0, "distance_to_the_valence_top_of_the_other_spin_eV": 0.05}, "ground_state": {"method": "r²SCAN", "program": "dft", "energy_above_hull_meV_per_atom": 4, "magnetic_order": "ferromagnetic", "kind_of_order_is_decided_in_this_method": false}, "notes_on_the_results": {"notes": ["The conduction bottom may be gadolinium's empty 4f level, as it chiefly was in 13 of the 29 crystals with Gd and a gap over 4 eV whose edges we analysed. The electrons' masses then depend strongly on where that level falls, and in one repeat a second code's was nearly three times as heavy.", "The remaining notes are on the crystal's structure and ground state.", "Learned potentials relaxed some other structures of this formula and put them higher, and DFT didn't calculate them, so one may still be lower.", "The magnetic order is undecided, since the lowest states are too close to rank with confidence.", "The gap depends on the order: in r²SCAN and on the same k-points, another state, with opposed spins and no net moment, has a gap that is 0.11 eV wider."], "on_the_method": {"known_error": "We have no test on magnets or on bands as narrow as its electrons' and holes', whose masses depend strongly on the functional, and whose real carriers often hop as small polarons."}}, "run_times": {"this_property": ["r²SCAN single point with band energies, 5 runs (20 atoms, 150 k-points, spin-polarised): from 33 s (bands at 63 k-points) to 3.6 min (bands at 320 k-points) on 16 vCPUs, summing to 11 min.", "BoltzTraP2, band interpolation and Boltzmann transport (20 atoms, 31 bands, 577 irreducible k-points): 9 s on 4 vCPUs (AMD EPYC).", "Together these used 3.0 vCPU-hours."]}}